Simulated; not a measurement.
{"title": "Electromigration barriers: the Ir interstitial in IrAl", "crystal": {"formula": "IrAl", "structure": "CsCl type", "space group": "Pm-3m (221)", "note": "A pair of far-apart vacancies, one of each element, forms for about nothing in this crystal. ", "r²SCAN conventional cell's edges in Å, and its angles": [2.994, 2.994, 2.994, 90.0, 90.0, 90.0]}, "method": "Plane-wave PAW DFT in our DFT code, in a periodic cell of 108 sites, at the perfect crystal's lattice at 0 K, with no spin–orbit coupling or zero-point energy. The learned potential PET-MAD proposed the starting structures, and gives none of the values. Structures and vibrations are r²SCAN's, without spin, with 0.25 eV of Gaussian smearing and k-points about 0.25 Å⁻¹ apart. Energies are single points on an interpolated mesh that is three times as fine, extrapolated from 0.15 eV of smearing to none, each with a search for lower electronic and magnetic states at 0.35 Å⁻¹. PBEsol and RPBE take those structures, scaled to their own volumes of the crystal. The smooth cutoff's middle is 570 eV in r²SCAN and 360 eV in the others. Each energy is corrected to zero pressure, by r²SCAN's stress and bulk modulus.", "lab_check": "This method missed its lab check. The main method differed from the measured values of 12 energies of vacancies' formation and migration by 12% on average; 5 elements' activation energies of self-diffusion by 3% on average; 5 elements' diffusion coefficients at high temperatures by a factor of 6.9 on average (all too low); 7 tracers' activation energies in compounds by 27% on average (5 too high); and 4 tracers' diffusion coefficients in compounds by a factor of 110 on average (all too low). Those are in Al, Co, Cu, Mo, MoSi2, Ni2Si, Ni3Al, NiAl, TiAl and W, and we found no firm value for Ru, Rh or Ir. Only the compounds' tracers were outside our limits. Compounds were taken as exactly stoichiometric, though a slight excess of one element can move their energies by more than these misses.", "our_tests": "In r²SCAN, in five or six crystals of high symmetry, cells of over twice the size moved 24 single defects' formation energies by 2% on average (0.13 eV at most), and 10 vacancies' barriers by 2% (0.08 eV). One of those cells' 9 searches for an interstitial missed its lowest form, by 0.2 eV. Denser k-points moved such energies by under 1% on average, and prefactors by up to threefold. A second search, on another potential, repeated 20 of 20 defects' barriers, and VASP's single points differed on 13 by under 1% on average (0.04 eV at most). A search can still miss a lower form or route. ", "about": "As this defect travels it carries 1 Ir atom with it. A migration barrier is the highest saddle of the lowest route found on which the defect advances without end, over the lowest form that has the same atoms, which needn't lie on that route. How much it carries depends on its number too, so the activation energy adds its formation energy, with atoms taken from or given to the bulk. That is an effective energy at 300 °C, with the chemical potentials that the bulk's single defects set at the exact composition. Rates are from classical harmonic transition-state theory, with the forms in equilibrium with each other, and are poor for barriers under about 0.15 eV. All methods use r²SCAN's vibrations of all the free atoms, in which any mode under 1.0 THz counts as that, but for a saddle's unstable one. Diffusion is that of a walk on the listed hops. A hop with no prefactor of its own takes that of r²SCAN's limiting one, and a form with no vibrations of its own takes the entropy of r²SCAN's lowest. The walk's count of parallel paths can be threefold off. The temperatures stand for a working chip, an accelerated test and the hottest step in making its wiring, at zero pressure. The current's force isn't calculated here. Lengths are in Å, volumes in Å³, charges in e and moments in μB. Bader charges are rough, and are left out where the program found their basins unstable.", "search": {"about": "The potential tried the extra atom's hops, alone and in exchange with a neighbour. The defect could have at most two further misplaced atoms or empty sites, within about 5 Å. It sought no saddle over 7 eV. r²SCAN screened the likely hops by single points, and refined the lowest routes by climbing-image elastic bands.", "on the potential": {"forms": 3, "elastic bands": 213}, "in r²SCAN": {"single points": 11, "relaxations": 1, "elastic bands": 1}}, "effective formation energy of its lowest form, eV": {"PBEsol": 7.83}, "supercell": [[8.9808, 8.9808, 0.0], [8.9808, 0.0, 8.9808], [8.9808, -8.9808, 0.0]], "perfect crystal, in r²SCAN": {"Al": {"mean Bader charge": 2.33, "mean Bader volume": 4.0}, "Ir": {"mean Bader charge": -2.33, "mean Bader volume": 22.9}}, "forms, with energies over each method's lowest": [{"form": 1, "energy, eV": {"r²SCAN": 0.0, "PBEsol": 0.0, "RPBE": 0.0}, "in r²SCAN": {"parts": [{"part": "Ir interstitial", "neighbours": {"Al": "2 at 2.23, 4 at 2.75", "Ir": "1 at 2.28, 2 at 2.54"}, "Bader charge": -1.84, "Bader volume": 19.7}], "dumbbell": "Ir and Ir share Ir's site, 2.28 Å apart along about ⟨101⟩.", "other atoms far off any site, with that distance": [["Ir", 1.14]], "structure": {"elements, in order": "Al54Ir55", "positions": [[10.6242, -7.0965, 1.6433], [4.5183, -1.5052, 1.5004], [4.5185, 1.5051, 1.5005], [13.4713, -7.5221, 4.4904], [13.4746, -4.4817, 1.5017], [7.4856, -4.4824, 1.4951], [7.4915, -1.492, 1.4892], [7.4801, -1.5053, 4.4622], [7.4916, 1.4918, 1.4892], [7.4803, 1.5049, 4.4623], [16.3193, -7.0973, 7.3379], [7.4857, 4.4822, 1.4951], [16.46, -4.4819, 4.4871], [16.5144, -1.4493, 1.4478], [10.4725, -4.4318, 1.4916], [10.4827, -4.4818, 4.4937], [10.4671, -1.4812, 1.4865], [10.4856, -1.4948, 4.466], [10.4284, -1.4491, 7.533], [10.4671, 1.481, 1.4865], [10.4855, 1.4945, 4.466], [10.4286, 1.4489, 7.5333], [10.4723, 4.4318, 1.4913], [10.4825, 4.4817, 4.4935], [19.4568, -4.4823, 7.4854], [10.6235, 7.0969, 1.6424], [19.4621, -1.505, 4.5182], [13.4715, -4.3967, 4.4905], [13.4682, -4.482, 7.4791], [13.4467, -1.495, 1.505], [13.4712, -1.4804, 4.4904], [13.4958, -1.4949, 7.4758], [13.4467, 1.4946, 1.5049], [13.4711, 1.4802, 4.4903], [13.4958, 1.4948, 7.4756], [13.4744, 4.4816, 1.5015], [13.471, 4.3965, 4.4901], [13.4679, 4.4818, 7.479], [13.4711, 7.5219, 4.4902], [22.424, -1.5052, 7.4802], [16.4703, -4.432, 7.4891], [16.4568, -1.4949, 4.5148], [16.4752, -1.4812, 7.4943], [16.5142, 1.4491, 1.4476], [16.4566, 1.4949, 4.5148], [16.4752, 1.4811, 7.4942], [16.4598, 4.4816, 4.487], [16.47, 4.4317, 7.4891], [16.3187, 7.0967, 7.3374], [19.4508, -1.492, 7.4915], [19.4623, 1.5052, 4.5186], [19.4508, 1.4918, 7.4916], [19.4568, 4.4821, 7.4855], [22.4242, 1.5047, 7.4804], [3.0326, -3.0268, -0.0247], [3.1975, 0.0001, -0.0382], [2.9622, 0.0002, 2.9623], [3.0327, 3.0267, -0.0245], [5.9485, -5.9546, 0.0243], [5.9948, -2.9878, 0.0016], [5.9957, -3.0032, 2.9848], [6.0472, 0.0, 0.0014], [5.9905, -0.0001, 2.9901], [6.0185, -0.0002, 6.0185], [5.9948, 2.9877, 0.0017], [5.996, 3.003, 2.985], [5.9484, 5.9542, 0.0242], [8.9808, -5.9154, -0.0003], [8.9564, -5.9542, 3.0327], [8.9808, -2.9579, 0.0], [8.979, -2.9878, 2.986], [9.0054, -3.0267, 5.948], [8.9808, -0.0001, -0.0001], [8.9792, -0.0002, 2.9336], [9.0184, -0.0003, 5.7837], [8.9808, 2.9577, 0.0], [8.9792, 2.9875, 2.9859], [9.0055, 3.0264, 5.948], [8.9806, 5.9153, -0.0004], [8.9564, 5.9542, 3.0325], [12.0536, -5.9066, 3.0727], [11.9659, -5.9778, 5.9959], [11.9669, -2.9877, -0.0018], [11.9682, -2.9656, 2.9874], [11.9681, -2.9722, 5.9937], [11.9144, -0.0001, -0.0015], [11.9725, -0.0001, 2.9918], [11.9776, -0.0001, 5.9838], [11.9669, 2.9875, -0.0018], [11.968, 2.9654, 2.9872], [11.9679, 2.972, 5.9936], [12.0531, 5.9068, 3.0722], [11.9656, 5.9776, 5.9957], [14.8894, -5.9073, 5.9084], [14.9746, -2.9722, 2.987], [14.9744, -2.9657, 5.9934], [14.7646, -0.0004, 0.0383], [14.9645, -0.0001, 2.9969], [14.9699, -0.0001, 5.9888], [14.9744, 2.972, 2.9869], [14.9742, 2.9655, 5.9934], [14.889, 5.9067, 5.9081], [17.9633, -2.9877, 5.9947], [17.9236, 0.0004, 3.1973], [17.9633, 0.0, 6.0471], [17.9633, 2.9876, 5.9947], [20.952, -0.0001, 5.9905], [0.8052, 0.0007, 0.805], [-0.8045, -0.0007, -0.8042]]}}}], "hops, with energies likewise": [{"hop": 1, "from form": 1, "to form": 1, "moves": ["Ir goes 1.38 Å along about ⟨100⟩", "Ir goes 0.97 Å, from Ir's site to off the sites", "Ir goes 0.97 Å, from off the sites to Ir's site"], "saddle, eV": {"r²SCAN": 0.46, "PBEsol": 0.45, "RPBE": 0.42}, "r²SCAN Vineyard prefactor from form 1, THz": 0.77}], "directions": {"in any direction": {"the hops in one period of r²SCAN's route, each in some orientation and sense": [1, 1], "limiting hop": {"r²SCAN": 1, "PBEsol": 1, "RPBE": 1}, "migration barrier, eV": {"r²SCAN": 0.46, "PBEsol": 0.45, "RPBE": 0.42, "spread": "0.04 eV, or 9% of their mean size"}, "activation energy, with its formation, eV": {"PBEsol": 8.28}, "r²SCAN migration volume": 0.8, "rates": {"r²SCAN unstable mode, i THz": 1.2, "r²SCAN Vineyard prefactor from form 1, in the fixed cell, THz": 0.77, "prefactor with thermal expansion, as used, THz": 1.1, "log10 of the passages over one such saddle each way, per second, over the number of defects in the lowest form": {"100 °C": {"r²SCAN": 5.8, "PBEsol": 6.0, "RPBE": 6.4, "spread": 0.6}, "300 °C": {"r²SCAN": 8.0, "PBEsol": 8.1, "RPBE": 8.4, "spread": 0.4}, "400 °C": {"r²SCAN": 8.6, "PBEsol": 8.7, "RPBE": 8.9, "spread": 0.3}}}, "log10 of the defect's own diffusion coefficient at 300 °C, in cm²/s": {"r²SCAN": -7.2, "PBEsol": -7.1, "RPBE": -6.9}, "limiting saddle, in r²SCAN": {"moving atoms": [{"element": "Ir", "off the straight line": 0.05, "neighbours": {"Al": "2 at 2.17, 2 at 2.75", "Ir": "2 at 2.33, 2 at 2.73"}, "Bader charge": -1.48, "Bader volume": 18.5}, {"element": "Ir", "off the straight line": 0.01, "neighbours": {"Al": "2 at 2.33, 2 at 2.55, 2 at 2.66", "Ir": "1 at 2.33, 1 at 2.71, 1 at 2.75"}, "Bader charge": -2.29, "Bader volume": 21.5}, {"element": "Ir", "off the straight line": 0.01, "neighbours": {"Al": "2 at 2.33, 2 at 2.55, 2 at 2.66", "Ir": "1 at 2.33, 1 at 2.71, 1 at 2.75"}, "Bader charge": -2.29, "Bader volume": 21.5}], "structure": {"elements, in order": "Al54Ir55", "positions": [[10.4776, -7.0011, 1.7477], [4.4355, -1.423, 1.4759], [4.4354, 1.4229, 1.4759], [13.4579, -7.5, 4.496], [13.4751, -4.4873, 1.4858], [7.4801, -4.4873, 1.4858], [7.4908, -1.4869, 1.4835], [7.4647, -1.492, 4.4553], [7.4908, 1.4868, 1.4835], [7.4648, 1.4919, 4.4552], [16.3371, -7.3587, 7.3726], [7.4801, 4.4873, 1.4858], [16.4467, -4.5501, 4.4943], [16.5197, -1.423, 1.4759], [10.4776, -4.4237, 1.4829], [10.4776, -4.457, 4.5007], [10.4776, -1.4836, 1.4876], [10.4776, -1.4667, 4.4723], [10.4776, -1.4213, 7.4819], [10.4776, 1.4836, 1.4875], [10.4776, 1.4666, 4.4723], [10.4776, 1.4215, 7.4817], [10.4776, 4.4239, 1.4828], [10.4776, 4.4571, 4.5007], [19.4584, -4.5176, 7.4916], [10.4776, 7.0016, 1.7476], [19.4584, -1.5298, 4.563], [13.4894, -4.4307, 4.4944], [13.4717, -4.4858, 7.4913], [13.4644, -1.4869, 1.4835], [13.4905, -1.492, 4.4553], [13.599, -1.622, 7.3726], [13.4644, 1.4868, 1.4835], [13.4905, 1.4919, 4.4553], [13.5989, 1.6221, 7.3726], [13.4751, 4.4873, 1.4858], [13.4893, 4.4307, 4.4943], [13.4717, 4.4857, 7.4913], [13.4578, 7.5, 4.496], [22.4159, -1.4991, 7.4884], [16.4643, -4.495, 7.4913], [16.4782, -1.4809, 4.496], [16.501, -1.4991, 7.4884], [16.5198, 1.4229, 1.4759], [16.4782, 1.4808, 4.496], [16.5009, 1.499, 7.4884], [16.4466, 4.5501, 4.4944], [16.4643, 4.495, 7.4913], [16.337, 7.3588, 7.3727], [19.4584, -1.5037, 7.4994], [19.4584, 1.5299, 4.5631], [19.4584, 1.5037, 7.4994], [19.4584, 4.5176, 7.4915], [22.4159, 1.499, 7.4883], [3.0247, -3.0016, -0.0227], [3.4643, 0.0001, -0.4008], [2.9533, 0.0, 3.1638], [3.0247, 3.0015, -0.0225], [5.9651, -5.9822, 0.0042], [6.0094, -2.9987, 0.0042], [5.987, -2.9846, 2.9746], [6.145, 0.0, -0.0309], [5.9716, 0.0, 2.9758], [5.9504, 0.0, 5.9591], [6.0093, 2.9986, 0.0042], [5.9871, 2.9846, 2.9746], [5.965, 5.9821, 0.0041], [8.9497, -5.9793, -0.0225], [8.9012, -5.9033, 3.0744], [8.9859, -2.9941, -0.001], [8.9812, -2.9686, 2.984], [8.9831, -2.9784, 5.9705], [9.0222, 0.0, 0.0038], [8.9722, 0.0, 2.9526], [8.933, 0.0, 5.8625], [8.9859, 2.9941, -0.001], [8.9813, 2.9686, 2.984], [8.9831, 2.9784, 5.9705], [8.9497, 5.9793, -0.0226], [8.9014, 5.9034, 3.0744], [12.054, -5.9033, 3.0744], [11.971, -5.9615, 6.0067], [11.9693, -2.9941, -0.001], [11.974, -2.9686, 2.984], [11.9721, -2.9784, 5.9705], [11.933, 0.0, 0.0038], [11.983, 0.0, 2.9526], [12.0221, -0.0001, 5.8625], [11.9693, 2.9941, -0.001], [11.974, 2.9686, 2.984], [11.9721, 2.9784, 5.9705], [12.0539, 5.9034, 3.0744], [11.9709, 5.9614, 6.0067], [14.9211, -5.9669, 5.9555], [14.9682, -2.9846, 2.9746], [15.0149, -3.014, 5.9555], [14.8101, 0.0, -0.0309], [14.9836, 0.0, 2.9759], [15.0048, 0.0, 5.9591], [14.9681, 2.9846, 2.9746], [15.0149, 3.0139, 5.9555], [14.9211, 5.9668, 5.9555], [17.9651, -3.0194, 6.0067], [18.0019, -0.0001, 3.1638], [17.9674, 0.0, 6.0478], [17.9651, 3.0193, 6.0067], [20.9494, 0.0, 6.0478], [1.4968, 0.0004, 0.8507], [-0.4707, 0.0, -0.4008]]}}}}, "for reference, copper's vacancy, calculated alike": {"migration barrier, eV": {"r²SCAN": 0.81, "PBEsol": 0.82, "RPBE": 0.69}, "activation energy, with its formation, eV": {"r²SCAN": 1.96, "PBEsol": 2.07, "RPBE": 1.68}}, "doubts": ["Some of these results are doubtful; see the notes after them."], "notes_on_the_results": {"doubts": ["The potential's search left paths untried or unsettled that might be lower.", "In crystals of this type an interstitial's barrier can depend strongly on the cell's size and shape.", "In r²SCAN and RPBE one defect would take over 5% of the sites (stoichiometric) at some temperature up to 400 °C, so the dilute model gives no values there."]}, "run_times": ["r²SCAN relaxation of the crystal, and its stresses in each functional, in our DFT code (2 atoms): 17 s on 16 vCPUs (AMD EPYC).", "r²SCAN relaxation in our DFT code (108 atoms): 9 s on 16 vCPUs (AMD EPYC).", "r²SCAN single point, with a search for lower electronic states, in our DFT code, 3 runs (108 to 109 atoms): 26 to 29 s each on one H200.", "PBEsol single point, with a search for lower electronic states, in our DFT code, 3 runs (108 to 109 atoms): 13 to 17 s each on one H200.", "RPBE single point, with a search for lower electronic states, in our DFT code, 3 runs (108 to 109 atoms): 16 to 17 s each on one H200.", "r²SCAN vibrations in our DFT code, 3 runs (108 to 109 atoms): 11 to 246 s each on one H200.", "r²SCAN vibrations in our DFT code (108 atoms): 11 s on one H100.", "search for forms and paths on a learned potential (109 atoms): 5,028 s on 16 vCPUs (AMD EPYC).", "r²SCAN single points on proposed structures in our DFT code, 2 runs (109 atoms): 206 to 261 s each on 16 vCPUs (AMD EPYC).", "r²SCAN relaxation in our DFT code (109 atoms): 15 s on one H200.", "r²SCAN climbing-image elastic band in our DFT code (109 atoms): 25 s on one H200."]}